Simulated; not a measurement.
{"formula": "BaLa4Al5", "space_group": "P4/mmm", "property": "plasma frequency and Fermi velocity", "method": {"name": "r²SCAN", "program": "The DFT code and BoltzTraP2 26.3.1", "known_error": "In our tests on 28 metals, its plasma frequencies missed the measured ones by 13% in the median and were mostly too high, most of all in the magnets Fe and FeSn, at 1.7 and 2.6 times the measured."}, "notes": ["BoltzTraP2 interpolated the bands from 507 irreducible k-points. The sums over the Fermi surface are at 300 K, without spin–orbit coupling. The plasma frequency is Drude's, unscreened. All electrons are taken to have one mean free path λ, which isn't calculated. Correlations that make electrons heavier are left out."], "structure": {"cell": {"a": 3.874, "c": 19.441}, "sites": [["Ba", "1a", 0, 0, 0], ["La", "2g", 0, 0, 0.2099], ["La", "2g", 0, 0, 0.4036], ["Al", "1d", 0.5, 0.5, 0.5], ["Al", "2h", 0.5, 0.5, 0.1203], ["Al", "2h", 0.5, 0.5, 0.3071]], "relaxed_in": "r²SCAN", "starting_structure": "a guess, made by putting other elements into a known structure and scaling its cell"}, "values": {"plasma_frequency_eV": 3.03, "rms_fermi_velocity_1e5_m_per_s": 4.99, "resistivity_times_mean_free_path_1e-16_ohm_m2": 32.3, "lowest_plasma_frequency_eV": 2.34, "highest_plasma_frequency_eV": 3.32, "resistivity_times_mean_free_path_along_best_axis_1e-16_ohm_m2": 24.4, "resistivity_times_mean_free_path_along_worst_axis_1e-16_ohm_m2": 89.3}, "ground_state": {"method": "r²SCAN", "program": "dft", "energy_above_hull_meV_per_atom": 133, "magnetic_order": "none"}, "notes_on_the_results": {"notes": ["The plasma frequency is 3.32 eV in the ab plane and 2.34 along c, with a root mean square of 3.03. On their own k-mesh, these sums have 0.41 states per eV and atom at the Fermi level.", "The resistivity times λ is 24.4 × 10⁻¹⁶ Ω m² in the ab plane and 89.3 along c, with a harmonic mean of 32.3."]}, "run_times": {"this_property": ["r²SCAN single point with band energies (10 atoms, 144 k-points, bands at 44 k-points): 21 s on 4 vCPUs (AMD EPYC).", "r²SCAN single point with band energies, 6 runs (10 atoms, 144 k-points): from 8 s (bands at 98 k-points) to 20 s (bands at 507 k-points) on 16 vCPUs (AMD EPYC), summing to 86 s.", "BoltzTraP2, band interpolation and Boltzmann transport, 4 runs (10 atoms, 9 bands): from 5 s (44 irreducible k-points) to 9 s (507 irreducible k-points) on 4 vCPUs (AMD EPYC), summing to 27 s.", "Together these used 26 vCPU-minutes."]}}